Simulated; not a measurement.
{"property": "nucleation of a metal on a surface: a small cluster, flat against heaped", "metal": "Ru", "atoms": 5, "substrate": "Cu(100)", "series": ["Ru clusters on Cu(100), by the number of atoms", "Clusters of 5 atoms on Cu(100), by the metal", "Clusters of 5 Ru atoms, by the substrate"], "slab": "The slab was cut from the bulk crystal, and its lowest 32 atoms are held. Its cell has 80 atoms.", "method": "Plane-wave PAW DFT, with a dipole correction, a 3×3 k-mesh and 0.15 eV of Gaussian smearing, from which the energies are extrapolated to none. r²SCAN+rVV10 (cutoff 450 eV) chose the structures. RPBE (420 eV) and PBEsol (420 eV) relaxed those again wherever they give a value, with no wider search. Each of these has its own lattice constant. In the DFT code each final energy had a search for lower electronic states with collinear spins, which doesn't try every magnetic order. There is no spin–orbit, zero-point or thermal term, and no vibrations were calculated. The free atom is in each method's lowest state, which needn't be the real atom's.", "search": "The learned potentials PET-MAD-S v1.6.0 and PET-OMat-S v1.0.0 (with D3) relaxed 200 random, grown and altered starts, and any that split or came within 4.3 Å of its periodic image was dropped. r²SCAN+rVV10 at 450 eV on a 2×2 k-mesh shifted off Γ began to relax 12 of their low structures, and went on with 4, of which 2 had the full settings. A potential also chose some of the relaxations' steps, but every structure here ends on DFT's own forces (at most 0.06 eV/Å, or 0.08 in the other relaxed methods).", "definitions": "A cluster is heaped if an atom sits on top of others, or stands over 1.2 Å above one and clearly further from the slab, so an upright one counts. Any other is called flat, and can be tilted, puckered or even three-dimensional. Either may be a saddle. One under which a bond of the slab has parted counts apart, as reacted. Reactions, alloying and defects weren't searched for. But for their difference, the energies are of the lower of flat and heaped, and a positive binding is a gain.", "known_errors": "This method missed our own marks against measurements. In r²SCAN+rVV10, dimers' binding on metals had a median error of 47% (0.09 eV; always guessing the measured median gives 34%), too strong in 6 of 14, with the right sign in 10 of 11 changes over 0.1 eV. Lone atoms' binding, nearly all on metals, had a median error of 26% (0.53 eV; always guessing the measured median gives 15%), too strong in 21 of 26, with the right sign in 48 of 62 changes over 0.1 eV. Whether the flat cluster of six is the lower gave the observed wetting in 50 of 59 pairs, and wrongly said 'wets' in 9 and 'does not wet' in 0, while guessing that metals alone are wetted gets 50. No nitride, silica or passivated face was among these. A search of twice the effort from another seed, on 25 random pairs of this sort, ended over 0.1 eV lower for 8 of 129 structures and as much higher for 1 (by at most 1.2 eV, or 11% of that one's binding against free atoms). It found 6 forms that the first hadn't, and missed 3. With a denser mesh (and a metal one layer thicker) or a wider sheet, the binding per atom of 12 clusters of four against free atoms moved by at most 0.09 eV (2%). Heaped less flat moved by at most 0.11 eV (10% of its mean size), but for one case whose new search missed the lowest heap, by 2.0 eV.", "doubts": ["Some of these results are doubtful; see the notes after them."], "energies_eV": {"heaped less flat, for the whole cluster (positive if flat is lower)": {"r²SCAN+rVV10": 0.33, "RPBE": -0.11, "PBEsol": -0.03}, "binding per atom, against lone adatoms": {"r²SCAN+rVV10": 1.18, "RPBE": 1.24, "PBEsol": 1.45}, "binding of the last atom, against a lone adatom": {"r²SCAN+rVV10": 0.91, "RPBE": 1.06, "PBEsol": 1.24}, "energy per atom over the bulk metal": {"r²SCAN+rVV10": 1.64, "RPBE": 1.55, "PBEsol": 1.8}, "binding per atom, against free atoms": {"r²SCAN+rVV10": 5.03, "RPBE": 4.42, "PBEsol": 5.97}, "binding against two clusters, of 3 and 2 atoms": {"r²SCAN+rVV10": 2.06, "RPBE": 2.25, "PBEsol": 2.63}}, "agreement_on_the_sign": {"heaped less flat, for the whole cluster (positive if flat is lower)": "the methods disagree", "binding per atom, against lone adatoms": "all 3 methods agree"}, "changes_of_form": ["The methods' values for the heaped cluster are of unlike magnetic states, whose atoms' moments sum to 6.8 μB in r²SCAN+rVV10, 2.5 μB in RPBE and 0.9 μB in PBEsol."], "structures_in_r²SCAN+rVV10": {"surface_cell_ang": [[10.07, 0.0], [0.0, 10.07]], "flat": {"shape": "planar", "raised_atoms": 0, "distances_between_neighbours_ang": [2.36, 2.37, 2.37, 2.39, 2.39], "each_atom's_nearest_in_the_slab_ang": ["Cu 2.57, Cu 2.58, Cu 2.59, Cu 2.60", "Cu 2.57, Cu 2.59, Cu 2.61, Cu 2.62", "Cu 2.52, Cu 2.54, Cu 2.56, Cu 2.56", "Cu 2.55, Cu 2.57, Cu 2.60, Cu 2.60", "Cu 2.52, Cu 2.55, Cu 2.58, Cu 2.58"], "heights_over_the_clean_slab's_highest_atom_but_H_ang": [1.86, 1.88, 1.72, 1.81, 1.85], "largest_move_of_a_slab_atom_but_H_ang": 0.15, "bader_charge_e": -0.24, "atoms'_Hirshfeld_moments_muB": [1.6, 1.4, 0.3, 1.5, -2.0], "moment_of_the_cell_muB": 3.2, "work_function_eV": 4.41, "binding_within_the_cluster_lifted_off_and_frozen_eV": 12.47, "binding_of_that_frozen_cluster_to_the_slab_eV": 12.69, "distance_to_its_periodic_image_ang": 5.3, "atoms_from_its_middle_ang": ["Ru 1.93 1.42 0.04", "Ru 1.89 -0.95 0.06", "Ru -0.50 -0.90 -0.10", "Ru -0.44 1.46 -0.02", "Ru -2.88 -1.02 0.02"], "nearest_slab_atoms_ang": ["Cu -1.75 -2.37 -1.78", "Cu -1.81 0.29 -1.89", "Cu 0.78 0.25 -1.97", "Cu 0.77 2.81 -1.80", "Cu 0.77 -2.34 -1.80", "Cu -1.76 2.77 -1.78", "Cu 3.33 0.22 -1.76", "Cu -4.27 -2.30 -1.73", "Cu -4.27 0.24 -1.74", "Cu 3.28 2.74 -1.74", "Cu 3.28 -2.29 -1.72"]}, "heaped": {"shape": "three-dimensional", "raised_atoms": 1, "distances_between_neighbours_ang": [2.43, 2.43, 2.43, 2.43, 2.51, 2.51, 2.51, 2.51], "each_atom's_nearest_in_the_slab_ang": ["Cu 2.55, Cu 2.55, Cu 2.55, Cu 2.55", "Cu 2.55, Cu 2.55, Cu 2.55, Cu 2.56", "Cu 2.55, Cu 2.55, Cu 2.55, Cu 2.56", "Cu 2.55, Cu 2.55, Cu 2.55, Cu 2.56", "Cu 3.71"], "heights_over_the_clean_slab's_highest_atom_but_H_ang": [1.78, 1.78, 1.78, 1.78, 3.61], "largest_move_of_a_slab_atom_but_H_ang": 0.09, "bader_charge_e": -0.05, "atoms'_Hirshfeld_moments_muB": [1.2, 1.2, 1.2, 1.2, 2.1], "moment_of_the_cell_muB": 7.3, "work_function_eV": 4.21, "binding_within_the_cluster_lifted_off_and_frozen_eV": 14.04, "binding_of_that_frozen_cluster_to_the_slab_eV": 10.79, "distance_to_its_periodic_image_ang": 7.6, "atoms_from_its_middle_ang": ["Ru 1.22 -1.21 -0.36", "Ru 1.22 1.22 -0.36", "Ru -1.22 1.22 -0.37", "Ru -1.21 -1.22 -0.37", "Ru 0.00 0.00 1.46"], "nearest_slab_atoms_ang": ["Cu 0.00 0.00 -2.25", "Cu 0.00 -2.60 -2.13", "Cu 2.60 0.00 -2.13", "Cu 0.00 2.60 -2.13", "Cu -2.60 0.00 -2.13", "Cu 2.55 -2.54 -2.09", "Cu 2.55 2.55 -2.09", "Cu -2.55 2.55 -2.10", "Cu -2.55 -2.55 -2.10"]}}, "lone_adatom": {"binding_against_the_free_atom_eV": {"r²SCAN+rVV10": 3.85, "RPBE": 3.18, "PBEsol": 4.52}, "in_r²SCAN+rVV10": {"each_atom's_nearest_in_the_slab_ang": ["Cu 2.44, Cu 2.44, Cu 2.44, Cu 2.44"], "heights_over_the_clean_slab's_highest_atom_but_H_ang": [1.62], "largest_move_of_a_slab_atom_but_H_ang": 0.08, "bader_charge_e": -0.03, "atoms'_Hirshfeld_moments_muB": [2.2], "moment_of_the_cell_muB": 2.2, "work_function_eV": 4.33}}, "free_atom's_unpaired_electrons": {"r²SCAN+rVV10": 4.0, "RPBE": 4.0, "PBEsol": 4.0}, "bulk_metal_cohesive_energy_eV": {"r²SCAN+rVV10": 6.67, "RPBE": 5.98, "PBEsol": 7.77}, "clean_slab_in_r²SCAN+rVV10": {"work_function_eV": 4.6}, "other_runs": "Those of the lone adatom, the clean slab and the other references are in this pair's record of two atoms, and each smaller cluster's in its own.", "notes_on_the_results": {"doubts": ["The program questioned the state or energy of the heaped cluster in PBEsol (unconfirmed_state)."]}, "run_times": ["search for a cluster's structures on the learned potential PET-MAD-S v1.6.0 (85 atoms): 759 s on 8 vCPUs (AMD EPYC).", "search for a cluster's structures on the learned potential PET-OMat-S v1.0.0 (85 atoms): 400 s on 8 vCPUs (AMD EPYC).", "r²SCAN+rVV10 points of a first look at a cluster (first steps chosen on PET-MAD-S v1.6.0, corrected to them), in the DFT code, 8 runs (85 atoms): 391 to 545 s each on 8 vCPUs (AMD EPYC).", "r²SCAN+rVV10 points of a first look at a cluster (first steps chosen on PET-OMat-S v1.0.0, corrected to them), in the DFT code, 4 runs (85 atoms): 375 to 412 s each on 8 vCPUs (AMD EPYC).", "r²SCAN+rVV10 points that relax a cluster (first steps chosen on PET-OMat-S v1.0.0, corrected to them), in the DFT code, 2 runs (85 atoms): 535 to 590 s each on 8 vCPUs (AMD EPYC).", "r²SCAN+rVV10 points that relax a cluster (first steps chosen on PET-MAD-S v1.6.0, corrected to them), in the DFT code (85 atoms): 552 s on 8 vCPUs (AMD EPYC).", "r²SCAN+rVV10 points that relax a cluster, with the search for lower states (first steps chosen on PET-OMat-S v1.0.0, corrected to them), in the DFT code, 2 runs (85 atoms): 2,346 to 5,207 s each on 16 vCPUs (AMD EPYC).", "RPBE points that relax a cluster, with the search for lower states (first steps chosen on PET-OMat-S v1.0.0, corrected to them), in the DFT code, 2 runs (85 atoms): 1,485 to 2,080 s each on 16 vCPUs (AMD EPYC).", "PBEsol points that relax a cluster, with the search for lower states (first steps chosen on PET-OMat-S v1.0.0, corrected to them), in the DFT code, 2 runs (85 atoms): 1,353 to 1,612 s each on 16 vCPUs (AMD EPYC, Intel Xeon).", "r²SCAN+rVV10 single points of a cluster lifted off its slab, with the search for lower states, in the DFT code, 2 runs (5 atoms): 586 to 599 s each on 8 vCPUs (AMD EPYC)."]}